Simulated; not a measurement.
{"material": "amorphous Al₅₅Si₄₅ oxynitride with 28% N", "family": "silicate, aluminate and oxynitride glasses", "design": {"Al": 55, "Mg": 0, "Sr": 0, "La": 0, "Y": 0, "Sc": 0, "Ta": 0, "Ti": 0, "nitrogen": 28}, "nominal_atomic_percent": {"Al": 21.89, "Si": 17.91, "O": 43.35, "N": 16.86}, "method": "One small cell of this glass, which a learned potential quenched from the melt. r²SCAN in the DFT code relaxed the atoms without spin, in a cell whose volume the potential had set, and HSE06 was run on the result. A gap lies between a cell's highest filled and lowest empty levels at Γ, so tail and defect states count. The formation energy is from the elements' crystals and O₂ and N₂ molecules, with no correction. The quench is many orders of magnitude faster than any real melt's, and the glass has no hydrogen or pores, so a deposited film may be denser or lighter. This composition may crystallise, unmix or lose nitrogen when it is really melted.", "check_against_measurements": "None of these values has been checked against measurements.", "atoms_in_the_cell": {"Al": 17, "N": 13, "O": 34, "Si": 14}, "shows_crystalline_order": false, "formation_energy_ev_per_atom": -2.44, "r2scan_gap_ev": 3.645, "hse06_gap_ev": 4.587, "relaxation": {"converged": true, "steps": 10, "energy_change_ev": -0.13, "largest_force_left_ev_per_angstrom": 0.057}, "structure_from_the_learned_potential": {"cubic_cell_side_angstrom": 9.797, "positions_angstrom": {"Al": [[4.108, 1.299, 4.894], [9.249, 5.708, 2.131], [7.92, 0.641, 0.107], [2.294, 4.478, 0.47], [8.021, 4.094, 7.282], [4.054, 2.05, 0.288], [9.448, 1.114, 2.609], [5.777, 2.041, 7.84], [6.635, 7.823, 1.823], [3.698, 4.257, 7.587], [4.714, 2.903, 2.684], [6.301, 0.561, 2.683], [5.98, 6.402, 6.964], [6.553, 1.795, 5.541], [1.983, 6.152, 4.033], [9.109, 3.507, 0.609], [7.509, 5.976, 9.669]], "N": [[8.855, 5.007, 3.896], [0.484, 9.631, 5.727], [2.566, 1.94, 5.874], [2.773, 9.378, 7.38], [6.363, 5.928, 5.217], [6.031, 6.77, 0.482], [1.601, 4.397, 4.374], [5.164, 0.924, 6.52], [3.808, 6.571, 4.03], [5.723, 1.701, 3.979], [4.015, 4.301, 5.716], [2.004, 4.166, 8.366], [9.71, 2.174, 4.113]], "O": [[7.809, 6.941, 2.83], [8.011, 1.126, 6.124], [9.111, 3.559, 8.635], [4.479, 2.928, 8.571], [4.038, 8.143, 9.341], [6.846, 1.562, 9.019], [3.853, 9.231, 4.897], [2.981, 8.557, 2.44], [3.317, 2.423, 3.663], [8.578, 7.383, 5.409], [0.601, 9.564, 2.157], [8.859, 1.858, 1.131], [1.49, 8.304, 0.096], [9.589, 3.833, 6.345], [0.998, 6.836, 2.494], [9.009, 9.428, 9.064], [5.514, 8.633, 3.0], [3.242, 5.937, 0.531], [0.289, 7.562, 7.598], [5.275, 1.629, 1.515], [0.672, 4.447, 1.249], [1.405, 7.166, 5.272], [2.97, 0.734, 0.051], [7.172, 9.461, 1.365], [8.188, 0.269, 3.631], [5.31, 8.002, 6.893], [4.661, 5.744, 8.113], [7.381, 5.629, 7.906], [6.652, 3.188, 6.733], [5.267, 4.447, 3.204], [3.395, 3.334, 1.243], [9.018, 6.923, 0.209], [8.0, 4.761, 1.043], [0.81, 1.662, 7.742]], "Si": [[1.667, 0.759, 6.649], [0.223, 7.932, 5.989], [0.74, 3.287, 7.748], [0.032, 3.813, 4.569], [2.77, 3.352, 4.946], [4.897, 5.301, 4.524], [4.056, 8.156, 3.608], [4.502, 6.598, 9.602], [9.067, 0.815, 4.987], [7.841, 6.287, 4.4], [9.75, 8.047, 9.078], [2.85, 9.157, 9.077], [4.355, 9.227, 6.593], [1.498, 8.303, 1.894]]}}, "structure_relaxed_by_dft": {"cubic_cell_side_angstrom": 9.797, "positions_angstrom": {"Al": [[4.14, 1.302, 4.864], [9.238, 5.74, 2.135], [7.939, 0.668, 0.113], [2.273, 4.542, 0.445], [8.018, 4.051, 7.284], [3.936, 2.082, 0.239], [9.419, 1.079, 2.666], [5.801, 2.039, 7.822], [6.652, 7.836, 1.817], [3.7, 4.25, 7.554], [4.683, 2.944, 2.621], [6.089, 0.564, 2.554], [5.983, 6.396, 6.956], [6.592, 1.719, 5.494], [1.981, 6.144, 4.077], [9.093, 3.509, 0.641], [7.501, 5.948, 9.675]], "N": [[8.87, 5.026, 3.897], [0.528, 9.615, 5.782], [2.599, 1.941, 5.875], [2.811, 9.398, 7.392], [6.361, 5.941, 5.204], [6.045, 6.791, 0.465], [1.612, 4.386, 4.367], [5.192, 0.914, 6.501], [3.808, 6.547, 4.005], [5.749, 1.681, 3.922], [4.038, 4.288, 5.691], [2.018, 4.177, 8.368], [9.673, 2.177, 4.162]], "O": [[7.809, 6.957, 2.839], [8.03, 1.086, 6.167], [9.117, 3.558, 8.657], [4.463, 2.896, 8.526], [4.075, 8.191, 9.355], [6.889, 1.623, 9.021], [3.888, 9.221, 4.897], [2.956, 8.6, 2.479], [3.345, 2.434, 3.654], [8.595, 7.387, 5.432], [0.597, 9.58, 2.089], [8.852, 1.863, 1.179], [1.505, 8.264, 0.095], [9.593, 3.852, 6.356], [0.994, 6.863, 2.516], [9.012, 9.411, 9.098], [5.465, 8.619, 2.939], [3.247, 5.982, 0.537], [0.26, 7.523, 7.63], [5.16, 1.641, 1.443], [0.653, 4.482, 1.24], [1.425, 7.125, 5.346], [2.881, 0.731, 0.054], [7.139, 9.505, 1.371], [8.342, 0.128, 3.726], [5.331, 7.998, 6.905], [4.664, 5.749, 8.114], [7.376, 5.601, 7.912], [6.663, 3.158, 6.681], [5.268, 4.462, 3.172], [3.362, 3.387, 1.215], [9.012, 6.91, 0.244], [7.969, 4.751, 1.069], [0.825, 1.686, 7.732]], "Si": [[1.696, 0.774, 6.654], [0.243, 7.921, 6.021], [0.739, 3.306, 7.762], [0.043, 3.819, 4.573], [2.787, 3.344, 4.933], [4.91, 5.285, 4.505], [4.039, 8.133, 3.61], [4.51, 6.628, 9.595], [9.096, 0.776, 5.043], [7.853, 6.303, 4.413], [9.749, 8.03, 9.111], [2.843, 9.152, 9.077], [4.386, 9.224, 6.59], [1.488, 8.314, 1.896]]}}, "run_times": ["a learned potential's quench at 7 K/ps in LAMMPS, 4 melts to a run, 4 runs (400 to 402 atoms): 3,743 to 3,953 s each on 4 vCPUs (AMD EPYC).", "a learned potential's quench of 6 small cells in LAMMPS (78 atoms): 252 s on 4 vCPUs (AMD EPYC).", "r²SCAN relaxation, 6 runs (78 to 80 atoms): 16 to 34 s each on 16 vCPUs (AMD EPYC).", "r²SCAN single point, 6 runs (78 to 80 atoms): 5 to 9 s each on 16 vCPUs (AMD EPYC, Intel Xeon).", "HSE06 single point, 6 runs (78 to 80 atoms): 11 to 33 s each on 16 vCPUs (AMD EPYC, Intel Xeon)."]}